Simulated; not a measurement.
{"formula": "Fr2AgF6", "space_group": "I4/mmm", "property": "lattice thermal conductivity", "of": {"temperature_K": 300}, "method": {"name": "harmonic phonons by finite displacements in r²SCAN", "program": "Our DFT code for the forces and phonopy 4.13 for the interpolation, with our own scripts for the force constants and sums", "known_error": "In our tests of r²SCAN, 11 of 136 crystals with a measured structure had an imaginary mode, and in 7 crystals whose lowest mode was at 20i to 73i cm⁻¹, VASP's lay within 9 cm⁻¹ of it."}, "notes": ["Its magnetic state has less symmetry than its space group, as has any distortion that comes with it, which can split modes, and where it makes two kinds of one named point, the softer is listed.", "Wavevectors q are in the reciprocal axes of the conventional cell.", "The vibrations are calculated without spin–orbit coupling, which can shift them with such heavy atoms.", "The remaining notes are on the crystal's structure and ground state.", "Nearly all the compounds of Fr from which the hull is built are copies of like elements' compounds, so a missing competing phase is likelier than usual.", "r²SCAN can choose the wrong magnetic order, or give one to a crystal that really has none."], "caution": "Some of these results are doubtful; see the notes after them.", "values": {"conductivity_W_per_m_K": null}, "structure": {"cell": {"a": 6.676, "c": 8.892}, "sites": [["Fr", "4d", 0, 0.5, 0.25], ["Ag", "2a", 0, 0, 0], ["F", "4e", 0, 0, 0.2134], ["F", "8h", 0.2144, 0.2144, 0]], "relaxed_in": "r²SCAN", "starting_structure": "a guess, made by putting other elements into another crystal's structure, with its cell estimated from like compounds, by learned potentials and a fit to DFT's volumes"}, "ground_state": {"method": "r²SCAN", "program": "our DFT code", "energy_above_hull_meV_per_atom": 0, "magnetic_order": "antiferromagnetic", "kind_of_order_is_decided_in_this_method": false}, "notes_on_the_results": {"notes": ["No conductivity was calculated, since the Boltzmann equation needs every phonon to be real.", "There are imaginary modes at 5 of the 5 wavevectors that were calculated. The lowest calculated mode is 167i cm⁻¹ at the zone-boundary point q = (0, 0, 1). It has 100% of its kinetic energy on F, and moves the atoms mostly perpendicular to c. F moves furthest. So the crystal would distort at 0 K, unless zero-point motion prevents it. Heat can make such a structure stable, which harmonic phonons can't show.", "The remaining notes are on the crystal's structure and ground state.", "The crystal's relaxation began in space group Fm-3m with 9 atoms in the primitive cell, and didn't keep that symmetry.", "The magnetic order is undecided, since the lowest states are too close to rank with confidence.", "Without a U, the gap in r²SCAN of a compound with moments on an open d shell can be several times too narrow."]}, "run_times": {"this_property": ["Our DFT code, r²SCAN single point, 41 runs (spin-polarised): from 35 s (18 atoms, 180 k-points) to 12 min (36 atoms, 90 k-points) on 16 vCPUs (Intel Xeon), summing to 3.7 h.", "Our DFT code, PBEsol+U single point, 5 runs (18 atoms, spin-polarised): from 10 s (16 k-points, light settings) to 59 s (108 k-points) on 4 vCPUs (Intel Xeon), summing to 2.1 min.", "Our DFT code, PBEsol+U single point (18 atoms, 128 k-points, spin-polarised): 37 s on 16 vCPUs (Intel Xeon).", "Our DFT code, PBEsol+U search for the lowest filling of the orbitals, 2 runs (18 atoms, 8 k-points, spin-polarised, light settings): 9 to 15 s each on 4 vCPUs (Intel Xeon).", "Our DFT code, PBEsol+U relaxation (18 atoms, 63 k-points, spin-polarised, 5 steps): 51 s on 16 vCPUs (Intel Xeon).", "Our DFT code, PBEsol+U single point with band energies, 2 runs (18 atoms, 108 k-points, spin-polarised): 22 s (bands at 10 k-points) and 38 s (bands at 79 k-points) on 16 vCPUs (Intel Xeon).", "Our DFT code, PBEsol+U DFPT permittivity and Born charges with their ground state (18 atoms, 108 k-points, 144-point k-mesh for the field's response in a reduced basis, spin-polarised): 7.1 min on 32 vCPUs (Intel Xeon).", "phonopy, phonon spectrum and thermal properties from given force constants (9 atoms): 2 s on 4 vCPUs (Intel Xeon).", "phonopy, phonon density of states from given force constants (9 atoms): 2 s on 4 vCPUs (Intel Xeon).", "Together these used 64 vCPU-hours."]}}